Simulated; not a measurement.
{"property": "nucleation of a metal on a surface: a small cluster, flat against heaped", "metal": "Rh", "atoms": 5, "substrate": "bare hexagonal La₂O₃(0001)", "series": ["Rh clusters on bare hexagonal La₂O₃(0001), by the number of atoms", "Clusters of 5 atoms on bare hexagonal La₂O₃(0001), by the metal", "Clusters of 5 Rh atoms, by the substrate"], "slab": "The slab was cut from the bulk crystal, with 2 layers of five planes, of which the lowest is held. Its back is bare and relaxed. Its cell has 90 atoms.", "method": "Plane-wave PAW DFT, with a dipole correction, a 2×2 k-mesh and 0.03 eV of Gaussian smearing, from which the energies are extrapolated to none. r²SCAN+rVV10 (cutoff 570 eV) chose the structures. PBEsol (510 eV) and rev-vdW-DF2 (510 eV) relaxed those again wherever they give a value, with no wider search. All are on r²SCAN+rVV10's lattice. In the DFT code each final energy had a search for lower electronic states with collinear spins, which doesn't try every magnetic order. There is no spin–orbit, zero-point or thermal term, and no vibrations were calculated. The free atom is in each method's lowest state, which needn't be the real atom's.", "search": "The learned potentials PET-MAD-S v1.6.0 and PET-OMat-S v1.0.0 (with D3) and a third one relaxed 470 random, grown and altered starts, and any that split or came within 4.3 Å of its periodic image was dropped. r²SCAN+rVV10 at 450 eV on a 1×1 k-mesh shifted off Γ began to relax 27 of their low structures, and went on with 9, of which 3 had the full settings. A potential also chose some of the relaxations' steps, but every structure here ends on DFT's own forces (at most 0.06 eV/Å, or 0.08 in the other relaxed methods).", "definitions": "A cluster is heaped if an atom sits on top of others, or stands over 1.2 Å above one and clearly further from the slab, so an upright one counts. Any other is called flat, and can be tilted, puckered or even three-dimensional. Either may be a saddle. One under which a bond of the slab has parted counts apart, as reacted. Reactions, alloying and defects weren't searched for. But for their difference, the energies are of the lower of flat and heaped, and a positive binding is a gain.", "known_errors": "This method missed our own marks against measurements. In r²SCAN+rVV10, dimers' binding on metals had a median error of 47% (0.09 eV; always guessing the measured median gives 34%), too strong in 6 of 14, with the right sign in 10 of 11 changes over 0.1 eV. Lone atoms' binding, nearly all on metals, had a median error of 26% (0.53 eV; always guessing the measured median gives 15%), too strong in 21 of 26, with the right sign in 48 of 62 changes over 0.1 eV. Whether the flat cluster of six is the lower gave the observed wetting in 50 of 59 pairs, and wrongly said 'wets' in 9 and 'does not wet' in 0, while guessing that metals alone are wetted gets 50. No nitride, silica or passivated face was among these. A search of twice the effort from another seed, on 25 random pairs of this sort, ended over 0.1 eV lower for 8 of 129 structures and as much higher for 1 (by at most 1.2 eV, or 11% of that one's binding against free atoms). It found 6 forms that the first hadn't, and missed 3. With a denser mesh (and a metal one layer thicker) or a wider sheet, the binding per atom of 12 clusters of four against free atoms moved by at most 0.09 eV (2%). Heaped less flat moved by at most 0.11 eV (10% of its mean size), but for one case whose new search missed the lowest heap, by 2.0 eV.", "doubts": ["Some of these results are doubtful; see the notes after them."], "energies_eV": {"heaped less flat, for the whole cluster (positive if flat is lower)": {"r²SCAN+rVV10": -0.39, "PBEsol": -1.02, "rev-vdW-DF2": -0.85}, "binding per atom, against lone adatoms": {"r²SCAN+rVV10": 1.32, "PBEsol": 1.46, "rev-vdW-DF2": 1.42}, "binding of the last atom, against a lone adatom": {"r²SCAN+rVV10": 2.14, "PBEsol": 2.32, "rev-vdW-DF2": 2.2}, "energy per atom over the bulk metal": {"r²SCAN+rVV10": 2.06, "PBEsol": 2.11, "rev-vdW-DF2": 2.02}, "binding per atom, against free atoms": {"r²SCAN+rVV10": 3.73, "PBEsol": 4.57, "rev-vdW-DF2": 4.09}, "binding against two clusters, of 3 and 2 atoms": {"r²SCAN+rVV10": 3.04, "PBEsol": 3.81, "rev-vdW-DF2": 3.49}}, "agreement_on_the_sign": {"heaped less flat, for the whole cluster (positive if flat is lower)": "all 3 methods agree", "binding per atom, against lone adatoms": "all 3 methods agree"}, "structures_in_r²SCAN+rVV10": {"surface_cell_ang": [[11.79, 0.0], [-5.89, 10.21]], "flat": {"shape": "planar", "raised_atoms": 0, "distances_between_neighbours_ang": [2.44, 2.44, 2.52, 2.52, 2.56, 2.6, 2.6], "each_atom's_nearest_in_the_slab_ang": ["O 2.05", "O 2.04", "O 3.26", "O 2.05", "O 2.04"], "heights_over_the_clean_slab's_highest_atom_but_H_ang": [1.98, 1.66, 2.13, 1.98, 1.66], "largest_move_of_a_slab_atom_but_H_ang": 1.09, "bader_charge_e": -0.13, "atoms'_Hirshfeld_moments_muB": [1.4, 1.2, 1.5, 1.4, 1.2], "moment_of_the_cell_muB": 7.0, "highest_filled_and_lowest_empty_level_on_the_mesh_from_the_vacuum_eV": [-4.68, -4.02], "binding_within_the_cluster_lifted_off_and_frozen_eV": 11.4, "binding_of_that_frozen_cluster_to_the_slab_eV": 6.86, "distance_to_its_periodic_image_ang": 6.7, "atoms_from_its_middle_ang": ["Rh 0.45 -1.74 0.10", "Rh -1.97 -1.82 -0.22", "Rh -0.79 0.45 0.25", "Rh 1.73 0.48 0.10", "Rh 0.59 2.62 -0.22"], "nearest_slab_atoms_ang": ["O 0.68 4.17 -1.53", "O -3.27 -2.68 -1.53", "O 0.86 -2.82 -1.59", "O 2.87 0.66 -1.59", "La 0.73 -0.42 -2.53", "La -3.24 -0.44 -2.51", "La -1.24 3.03 -2.51", "La -1.21 -3.82 -2.39", "La 2.70 2.95 -2.39", "O -1.26 0.73 -2.97"]}, "heaped": {"shape": "three-dimensional", "raised_atoms": 1, "distances_between_neighbours_ang": [2.41, 2.43, 2.44, 2.49, 2.51, 2.51, 2.58, 2.6, 2.61], "each_atom's_nearest_in_the_slab_ang": ["O 2.07", "O 2.19", "O 2.07", "O 2.06", "O 4.50"], "heights_over_the_clean_slab's_highest_atom_but_H_ang": [1.91, 1.24, 1.87, 1.58, 3.44], "largest_move_of_a_slab_atom_but_H_ang": 0.92, "bader_charge_e": -0.05, "atoms'_Hirshfeld_moments_muB": [0.6, 0.6, 0.8, 0.8, 0.0], "moment_of_the_cell_muB": 3.0, "highest_filled_and_lowest_empty_level_on_the_mesh_from_the_vacuum_eV": [-4.35, -3.8], "binding_within_the_cluster_lifted_off_and_frozen_eV": 12.67, "binding_of_that_frozen_cluster_to_the_slab_eV": 5.98, "distance_to_its_periodic_image_ang": 8.5, "atoms_from_its_middle_ang": ["Rh 1.76 -1.06 -0.10", "Rh 0.59 1.06 -0.77", "Rh -1.82 0.99 -0.14", "Rh -0.64 -1.20 -0.42", "Rh 0.11 0.20 1.43"], "nearest_slab_atoms_ang": ["O -1.31 -2.19 -2.10", "O 2.85 -2.04 -1.56", "O -3.23 1.39 -1.60", "O 0.81 1.43 -2.92", "La -1.29 0.22 -2.88", "La 2.83 0.19 -2.68", "La 0.83 -3.15 -2.52", "La 0.71 3.75 -2.57"]}}, "lone_adatom": {"binding_against_the_free_atom_eV": {"r²SCAN+rVV10": 2.41, "PBEsol": 3.11, "rev-vdW-DF2": 2.67}, "in_r²SCAN+rVV10": {"each_atom's_nearest_in_the_slab_ang": ["O 2.12, O 2.12"], "heights_over_the_clean_slab's_highest_atom_but_H_ang": [1.17], "largest_move_of_a_slab_atom_but_H_ang": 0.29, "bader_charge_e": 0.05, "atoms'_Hirshfeld_moments_muB": [0.9], "moment_of_the_cell_muB": 1.0, "highest_filled_and_lowest_empty_level_on_the_mesh_from_the_vacuum_eV": [-4.13, -2.49]}}, "free_atom's_unpaired_electrons": {"r²SCAN+rVV10": 3.0, "PBEsol": 3.0, "rev-vdW-DF2": 3.0, "HSE06+D3(BJ)": 3.0}, "bulk_metal_cohesive_energy_eV": {"r²SCAN+rVV10": 5.79, "PBEsol": 6.67, "rev-vdW-DF2": 6.11}, "clean_slab_in_r²SCAN+rVV10": {"band_edges_from_the_vacuum_on_a_3x3_mesh_through_Gamma_eV": [-5.77, -1.35]}, "other_runs": "Those of the lone adatom, the clean slab and the other references are in this pair's record of two atoms, and each smaller cluster's in its own.", "notes_on_the_results": {"doubts": ["The program questioned the state or energy of the heaped cluster of 4 in HSE06+D3(BJ) (unconfirmed_state)."]}, "run_times": ["relaxations with a learned potential, and not DFT, 5 runs (95 atoms): 1 to 14 s each on one shared H100.", "search for a cluster's structures on the learned potential PET-MAD-S v1.6.0 (95 atoms): 579 s on 8 vCPUs (AMD EPYC).", "search for a cluster's structures on the learned potential PET-OMat-S v1.0.0 (95 atoms): 278 s on 8 vCPUs (Intel Xeon).", "r²SCAN+rVV10 points of a first look at a cluster, in the DFT code, 11 runs (95 atoms): 262 to 920 s each on 8 vCPUs (AMD EPYC, AMD EPYC 9755, Intel Xeon).", "r²SCAN+rVV10 points of a first look at a cluster (first steps chosen on PET-MAD-S v1.6.0, corrected to them), in the DFT code, 10 runs (95 atoms): 309 to 1,177 s each on 8 vCPUs (AMD EPYC, AMD EPYC 9755, Intel Xeon).", "r²SCAN+rVV10 points of a first look at a cluster (first steps chosen on PET-OMat-S v1.0.0, corrected to them), in the DFT code, 6 runs (95 atoms): 328 to 1,311 s each on 8 vCPUs (AMD EPYC, Intel Xeon).", "r²SCAN+rVV10 points that relax a cluster (first steps chosen on PET-MAD-S v1.6.0, corrected to them), in the DFT code, 4 runs (95 atoms): 534 to 788 s each on 8 vCPUs (AMD EPYC, AMD EPYC 9755, Intel Xeon).", "r²SCAN+rVV10 points that relax a cluster, in the DFT code (95 atoms): 167 s on 8 vCPUs (Intel Xeon).", "r²SCAN+rVV10 points that relax a cluster (first steps chosen on PET-OMat-S v1.0.0, corrected to them), in the DFT code, 4 runs (95 atoms): 389 to 1,751 s each on 8 vCPUs (AMD EPYC, AMD EPYC 9755, Intel Xeon).", "r²SCAN+rVV10 points that relax a cluster, with the search for lower states, in the DFT code (95 atoms): 3,851 s on 16 vCPUs (AMD EPYC 9755).", "r²SCAN+rVV10 points that relax a cluster, with the search for lower states (first steps chosen on PET-OMat-S v1.0.0, corrected to them), in the DFT code (95 atoms): 4,102 s on 16 vCPUs (Intel Xeon).", "r²SCAN+rVV10 points that relax a cluster, with the search for lower states (first steps chosen on PET-MAD-S v1.6.0, corrected to them), in the DFT code (95 atoms): 2,519 s on 16 vCPUs (Intel Xeon).", "PBEsol points that relax a cluster, with the search for lower states, in the DFT code (95 atoms): 1,109 s on 16 vCPUs (Intel Xeon).", "rev-vdW-DF2 points that relax a cluster, with the search for lower states, in the DFT code (95 atoms): 1,398 s on 16 vCPUs (Intel Xeon).", "r²SCAN+rVV10 single points of a cluster lifted off its slab, with the search for lower states, in the DFT code, 2 runs (5 atoms): 553 to 728 s each on 8 vCPUs (AMD EPYC 9755, Intel Xeon).", "PBEsol points that relax a cluster, with the search for lower states (first steps chosen on PET-MAD-S v1.6.0, corrected to them), in the DFT code (95 atoms): 698 s on 16 vCPUs (AMD EPYC).", "rev-vdW-DF2 points that relax a cluster, with the search for lower states (first steps chosen on PET-MAD-S v1.6.0, corrected to them), in the DFT code (95 atoms): 1,120 s on 16 vCPUs (Intel Xeon)."]}